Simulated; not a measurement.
{"title": "F dissolved in Ta₅N₆, between its sites and at its vacancies", "series": ["F in conducting nitrides, at vacancies", "F in conducting nitrides, between the sites", "Light impurities in Ta₅N₆, at N vacancies", "Light impurities in Ta₅N₆, at Ta vacancies", "Light impurities in Ta₅N₆, between the sites"], "method": "Plane-wave PAW DFT in VASP 6.6.1, in a neutral periodic cell of the ideal crystal, of fixed size, with no spin–orbit coupling. The supercells have no spin, though PBEsol tested the guest's main structures for a moment. The learned potentials PET-MAD-S 1.6 and PET-OMat-S 1.0 proposed structures and shaped the optimiser's steps, and give none of the values. r²SCAN relaxed them with quicker settings: a coarse 2×2×1 k-mesh, a smearing of 0.2 eV, a cutoff of 400 eV, and softer PAW datasets, some with fewer semicore shells. Those also gave the guest's force constants, by central differences with the host held still. Its final energies are single points at 500 eV, with the recommended or harder datasets, on a 6×6×3 mesh in the coarse mesh's density (Harris's energy), extrapolated from a smearing of 0.1 eV to none. For those each structure was given any symmetry that it had within 0.1 Å, and stretched to those datasets' lattice, which was relaxed at 800 eV. r²SCAN+rVV10, PBEsol and RPBE gave single points at those structures on the coarse mesh, stretched to each one's own lattice (for r²SCAN+rVV10 only to first order, by the pressure), and take r²SCAN's correction for the mesh and its force constants. Each relaxed its own gases and elements.", "search": "Each potential relaxed the guest from starts all over the crystal and within 2.8 Å of each vacancy, and shook the lowest forms. Forms with a neighbour of another element in the vacancy, and the guest at that neighbour's site, were also sought. r²SCAN screened the unlike low ones by single points, and relaxed the likeliest. A lower form can be missed, and the guest meets no other defect or guest. Twenty random cases were searched again, harder and from another seed but with the same potentials. They gave no lower interstitial, and one trap that was 0.04 eV lower. ", "definitions": "A solution energy is that of putting one guest atom in the crystal, in the lowest form found, and is positive where that costs energy. It's static unless it has the zero-point energies, of the guest and the gas alone. At a vacancy the guest may take the empty site or lie beside it, and the removed atom joins its own pure element (N₂ gas; body-centred cubic Ta), so those energies are lower in a crystal that is poor in that element, and the sites are not for one equilibrium. A binding energy is that gained when an interstitial guest meets a vacancy that is already there. A solubility is the guests per host atom in equilibrium with 1 bar of each named gas, for an ideal gas and guests that don't meet. Above about −2 it only says how far the guest's activity must fall for the solution to be dilute, and any compound that the guest forms with the host would cap it. Values at a temperature count the guest's own harmonic vibrations and its equivalent places, but not the host's vibrations, expansion, melting or changes of phase, which can be worth a decade or two. A relaxation volume is the defect's swelling of the crystal at a fixed shape: the rise in the cell's pressure times its volume, over the bulk modulus for an even scaling of the perfect crystal. A free crystal's can differ much where the crystal is anisotropic or its atoms shift under pressure, and a small one even in sign. The strain energy is roughly what the even swelling would release, and hasn't been taken off.", "known_errors": "We found no sound measurement for this sort of guest and host, so these values are unchecked. In tests, a still finer mesh moved solution and binding energies by up to 0.07 eV (6%) in eight cases, harder datasets at 600 eV by up to 0.04 eV (1%) in six, and a self-consistent density moved five solution energies by up to 0.03 eV (1%). Seventeen metals' vacancies were within 3% of a second program's. The fine mesh's own correction can be 0.6 eV (20 to 60%), so the other methods, which borrow it, aren't wholly independent. The cell's size wasn't tested. Relaxation volumes come from the coarse mesh, and were up to 12% off for five interstitials, and probably about 20% for copper's vacancy, though one doubtful test gave 50%.", "doubts": ["Some of these results are doubtful; see the notes after them."], "host": {"name": "Ta₅N₆", "structure": "Nb₅N₆ type, with ordered metal vacancies", "space_group": "P6_3/mcm (193)", "r²SCAN lattice constants, Å": [5.192, 5.192, 10.434], "r²SCAN bulk modulus, under a uniform stretch with no relaxation, GPa": 341, "supercell": "176 sites, about 10 Å or more from their images", "formation energy, eV per atom": {"r²SCAN": -1.28, "r²SCAN+rVV10": -1.35, "PBEsol": -1.3, "RPBE": -0.93}, "r²SCAN mean Bader charges, e": {"Ta": 1.99, "N": -1.66}}, "forms": {"as an interstitial": {"solution energy, eV": {"from F₂ gas": {"static": {"r²SCAN": -0.33, "r²SCAN+rVV10": -0.43, "PBEsol": 0.18, "RPBE": 0.4}, "with zero-point energies": {"r²SCAN": -0.29, "r²SCAN+rVV10": -0.39, "PBEsol": 0.22, "RPBE": 0.44}}, "from HF, leaving H₂": {"static": {"r²SCAN": 2.5, "r²SCAN+rVV10": 2.39, "PBEsol": 2.98, "RPBE": 3.1}, "with zero-point energies": {"r²SCAN": 2.45, "r²SCAN+rVV10": 2.35, "PBEsol": 2.94, "RPBE": 3.06}}}, "agreement": "r²SCAN, r²SCAN+rVV10, PBEsol and RPBE put the static solution energy from F₂ gas from -0.43 to 0.40 eV, a spread of 252% of r²SCAN's value, and differ on its sign.", "log₁₀ of the solubility in this form": {"under F₂": {"100 °C": {"r²SCAN": -0.7, "r²SCAN+rVV10": 0.7, "PBEsol": -7.6, "RPBE": -10.6}, "400 °C": {"r²SCAN": -2.5, "r²SCAN+rVV10": -1.7, "PBEsol": -6.3, "RPBE": -8.0}, "800 °C": {"r²SCAN": -3.3, "r²SCAN+rVV10": -2.8, "PBEsol": -5.7, "RPBE": -6.7}}, "under HF and H₂": {"100 °C": {"r²SCAN": -38.1, "r²SCAN+rVV10": -36.7, "PBEsol": -44.7, "RPBE": -46.3}, "400 °C": {"r²SCAN": -23.4, "r²SCAN+rVV10": -22.6, "PBEsol": -27.1, "RPBE": -27.9}, "800 °C": {"r²SCAN": -16.5, "r²SCAN+rVV10": -16.0, "PBEsol": -18.8, "RPBE": -19.3}}}, "r²SCAN's lowest form": {"form": "The guest lies 1.75 Å from the nearest site, which is one of N.", "guest's nearest atoms' distances, Å": {"N": [2.12, 2.22, 2.22, 2.57, 2.57, 2.72], "Ta": [2.21, 2.21]}, "guest's Bader charge, e": -0.74, "guest's Bader volume, Å³": 8.8, "quanta of the guest's vibrations, meV": [37, 48, 60], "relaxation volume, Å³": 6.8, "strain energy of the fixed cell, eV": 0.03, "atoms around the guest (x y z from it, Å)": "N 0.69 1.19 1.62; Ta 2.07 0.76 0.07; Ta -0.38 2.18 0.07; N 1.60 -0.62 -1.41; N -1.34 1.07 -1.41; N -2.13 -0.53 1.34; N 0.60 -2.11 1.34; N -1.21 -2.10 -1.23; Ta 0.51 0.88 -2.62; N 1.34 2.31 -1.25; Ta -2.92 0.99 0.05; Ta 2.32 -2.03 0.05; Ta 1.38 -0.52 2.73; Ta -1.15 0.94 2.73; Ta -2.02 -0.57 -2.59; Ta 0.52 -2.03 -2.59; N 3.11 -0.55 1.39; N -2.03 2.42 1.39"}}, "at the N vacancy": {"lone vacancy's formation energy, eV": {"r²SCAN": 2.53, "r²SCAN+rVV10": 2.71, "PBEsol": 2.83, "RPBE": 1.98}, "solution energy, with the making of the vacancy, eV": {"from F₂ gas": {"static": {"r²SCAN": -0.47, "r²SCAN+rVV10": -0.43, "PBEsol": 0.0, "RPBE": -0.31}, "with zero-point energies": {"r²SCAN": -0.45, "r²SCAN+rVV10": -0.41, "PBEsol": 0.02, "RPBE": -0.29}}, "from HF, leaving H₂": {"static": {"r²SCAN": 2.36, "r²SCAN+rVV10": 2.39, "PBEsol": 2.8, "RPBE": 2.38}, "with zero-point energies": {"r²SCAN": 2.3, "r²SCAN+rVV10": 2.33, "PBEsol": 2.74, "RPBE": 2.33}}}, "binding energy, eV": {"static": {"r²SCAN": 2.67, "r²SCAN+rVV10": 2.71, "PBEsol": 3.02, "RPBE": 2.69}, "with zero-point energies": {"r²SCAN": 2.69, "r²SCAN+rVV10": 2.73, "PBEsol": 3.04, "RPBE": 2.71}}, "agreement": "r²SCAN, r²SCAN+rVV10, PBEsol and RPBE put the static binding energy from 2.67 to 3.02 eV, a spread of 13% of r²SCAN's value.", "log₁₀ of the vacancies per host atom that would trap half of the guests": {"100 °C": {"r²SCAN": -36.7, "r²SCAN+rVV10": -37.3, "PBEsol": -41.5, "RPBE": -37.1}, "400 °C": {"r²SCAN": -20.6, "r²SCAN+rVV10": -21.0, "PBEsol": -23.3, "RPBE": -20.8}, "800 °C": {"r²SCAN": -13.2, "r²SCAN+rVV10": -13.4, "PBEsol": -14.8, "RPBE": -13.3}}, "in r²SCAN": {"form": "The guest lies 0.94 Å from the nearest site, which is one of N. Site with no atom of its own within 0.7 Å: N (0.9 Å from the guest).", "guest's nearest atoms' distances, Å": {"Ta": [2.24, 2.24, 2.43, 2.43], "N": [2.52, 2.52, 2.58, 2.58]}, "guest's Bader charge, e": -0.8, "guest's Bader volume, Å³": 9.4, "quanta of the guest's vibrations, meV": [29, 30, 48], "relaxation volume, Å³": 1.2, "strain energy of the fixed cell, eV": 0.0, "atoms around the guest (x y z from it, Å)": "Ta 1.61 1.39 -0.71; Ta 1.61 -1.39 -0.71; Ta -0.17 1.52 1.88; Ta -0.17 -1.52 1.88; N -1.90 1.58 0.51; N -1.90 -1.58 0.51; N -0.07 1.56 -2.05; N -0.07 -1.56 -2.05; N 0.69 2.95 0.51; N 0.69 -2.95 0.51; Ta 2.58 0.00 1.76; N 0.78 0.00 3.04; N 2.46 0.00 -2.08; Ta -2.67 0.00 1.85; Ta -0.97 3.00 -0.78; Ta -0.97 -3.00 -0.78; N -2.75 0.00 -2.03; Ta 0.70 0.00 -3.39"}}, "at the Ta vacancy": {"site": "Ta has 2 kinds of site, and its lowest vacancy found is on the Wyckoff site 4d alone, and on the site 6g with the guest, so the binding energy includes that move.", "lone vacancy's formation energy, eV": {"r²SCAN": -0.21, "r²SCAN+rVV10": 0.01, "PBEsol": 0.86, "RPBE": -0.22}, "solution energy, with the making of the vacancy, eV": {"from F₂ gas": {"static": {"r²SCAN": -0.57, "r²SCAN+rVV10": -0.43, "PBEsol": 0.67, "RPBE": -0.07}, "with zero-point energies": {"r²SCAN": -0.52, "r²SCAN+rVV10": -0.38, "PBEsol": 0.72, "RPBE": -0.01}}, "from HF, leaving H₂": {"static": {"r²SCAN": 2.25, "r²SCAN+rVV10": 2.39, "PBEsol": 3.47, "RPBE": 2.63}, "with zero-point energies": {"r²SCAN": 2.22, "r²SCAN+rVV10": 2.36, "PBEsol": 3.44, "RPBE": 2.61}}}, "binding energy, eV": {"static": {"r²SCAN": 0.04, "r²SCAN+rVV10": 0.01, "PBEsol": 0.38, "RPBE": 0.25}, "with zero-point energies": {"r²SCAN": 0.03, "r²SCAN+rVV10": 0.0, "PBEsol": 0.36, "RPBE": 0.24}}, "agreement": "r²SCAN, r²SCAN+rVV10, PBEsol and RPBE put the static binding energy from 0.01 to 0.38 eV.", "note": "The guest is hardly bound, or repelled, at the places tried near that vacancy, and one further off may bind it more.", "in r²SCAN": {"form": "The guest lies 1.09 Å from the nearest site, which is one of Ta. Site with no atom of its own within 0.7 Å: Ta (1.1 Å from the guest).", "guest's nearest atoms' distances, Å": {"Ta": [2.01, 2.01], "N": [2.31, 2.31, 2.31, 2.31]}, "guest's Bader charge, e": -0.7, "guest's Bader volume, Å³": 9.3, "quanta of the guest's vibrations, meV": [40, 57, 76], "relaxation volume, Å³": 4.8, "strain energy of the fixed cell, eV": 0.01, "atoms around the guest (x y z from it, Å)": "Ta 1.32 1.51 0.00; Ta 1.32 -1.51 0.00; N -0.29 1.80 -1.42; N -0.29 -1.80 -1.42; N -0.29 1.80 1.42; N -0.29 -1.80 1.42; N 2.32 0.00 -1.35; N 2.32 0.00 1.35; N -2.87 0.00 -1.34; N -2.87 0.00 1.34; Ta -1.17 3.13 0.00; Ta -1.17 -3.13 0.00; Ta -1.95 1.43 -2.45; Ta -1.95 -1.43 -2.45; Ta -1.95 1.43 2.45; Ta -1.95 -1.43 2.45"}}}, "notes_on_the_results": {"doubts": ["In r²SCAN, vacancies of all its elements, in the crystal's own proportions, cost only 0.01 eV each. So the real crystal is probably full of them, and the ideal one may describe it poorly."]}, "run_times": ["a perfect crystal, relaxed in r²SCAN in VASP, 3 runs (1 to 22 atoms): 60 to 2,534 s each on 32 vCPUs (AMD EPYC).", "a perfect crystal, relaxed in PBEsol in VASP, 2 runs (1 to 22 atoms): 65 to 674 s each on 32 vCPUs (AMD EPYC, Intel Xeon).", "a perfect crystal, relaxed in RPBE in VASP, 2 runs (1 to 22 atoms): 53 to 767 s each on 32 vCPUs (AMD EPYC, Intel Xeon).", "a perfect crystal, relaxed in r²SCAN+rVV10 in VASP, 2 runs (1 to 22 atoms): 73 to 1,113 s each on 32 vCPUs (AMD EPYC).", "a reference gas, relaxed in r²SCAN in VASP, with its vibrations, 4 runs (2 atoms): 197 to 355 s each on 16 vCPUs (AMD EPYC, Intel Xeon).", "a reference gas, relaxed in PBEsol in VASP, with its vibrations, 4 runs (2 atoms): 131 to 195 s each on 16 vCPUs (AMD EPYC, Intel Xeon).", "a reference gas, relaxed in RPBE in VASP, with its vibrations, 4 runs (2 atoms): 90 to 185 s each on 16 vCPUs (AMD EPYC).", "a reference gas, relaxed in r²SCAN+rVV10 in VASP, with its vibrations, 4 runs (2 atoms): 550 to 1,448 s each on 16 vCPUs (AMD EPYC).", "single points in r²SCAN and r²SCAN+rVV10 in VASP, with Bader charges by critic2, and r²SCAN's levels on the fine mesh, 10 runs (175 to 177 atoms): 5,093 to 13,615 s each on 32 vCPUs (AMD EPYC, Intel Xeon).", "a PBEsol single point in VASP, on the coarse mesh, 10 runs (175 to 177 atoms): 902 to 1,597 s each on 16 vCPUs (AMD EPYC, Intel Xeon).", "a RPBE single point in VASP, on the coarse mesh, 10 runs (175 to 177 atoms): 989 to 1,554 s each on 16 vCPUs (AMD EPYC, Intel Xeon).", "a search for forms and paths with the learned potential PET-MAD-S 1.6, which only proposes structures (177 atoms): 1,805 s on 8 vCPUs (AMD EPYC).", "a search for forms and paths with the learned potential PET-OMat-S 1.0, which only proposes structures (177 atoms): 4,366 s on 8 vCPUs (AMD EPYC).", "the choice of the next runs, with any further paths from the learned potential PET-MAD-S 1.6, 18 runs: 3 to 899 s each on 4 vCPUs (AMD EPYC, Intel Xeon).", "a r²SCAN single point in VASP, to screen a proposed structure, 108 runs (175 to 177 atoms): 689 to 2,114 s each on 16 vCPUs (AMD EPYC, Intel Xeon).", "a r²SCAN relaxation in VASP, with the guest's force constants, 8 runs (176 to 177 atoms): 2,368 to 17,303 s each on 32 vCPUs (AMD EPYC, Intel Xeon).", "a r²SCAN search for a saddle in VASP, with the guest's force constants and a descent to its ends, 10 runs (177 atoms): 1,802 to 9,993 s each on 32 vCPUs (AMD EPYC, Intel Xeon).", "a r²SCAN search for a saddle in VASP, from an elastic band, with the guest's force constants and a descent to its ends, 2 runs (177 atoms): 3,847 to 11,818 s each on 32 vCPUs (AMD EPYC).", "PBEsol single points in VASP, with and without spin, 4 runs (176 to 177 atoms): 2,001 to 2,463 s each on 16 vCPUs (AMD EPYC, Intel Xeon).", "a search for single sites' forms with the learned potential PET-MAD-S 1.6, which only proposes structures, 2 runs (175 atoms): 967 to 2,191 s each on 4 vCPUs (AMD EPYC).", "a search for single sites' forms with the learned potential PET-OMat-S 1.0, which only proposes structures, 2 runs (175 atoms): 556 to 1,292 s each on 4 vCPUs (AMD EPYC).", "a r²SCAN relaxation in VASP, 2 runs (175 atoms): 1,567 to 1,933 s each on 32 vCPUs (AMD EPYC, Intel Xeon).", "a search for the guest's forms at a vacancy with the learned potential PET-MAD-S 1.6, which only proposes structures, 4 runs (176 atoms): 395 to 883 s each on 8 vCPUs (AMD EPYC).", "a search for the guest's forms at a vacancy with the learned potential PET-OMat-S 1.0, which only proposes structures, 2 runs (176 atoms): 232 to 288 s each on 8 vCPUs (AMD EPYC)."]}